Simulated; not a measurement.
{"material": "amorphous Si₅₄Y₃₄Al₁₂ oxynitride with 27% N", "family": "silicate, aluminate and oxynitride glasses", "design": {"Al": 12, "Mg": 0, "Sr": 0, "La": 0, "Y": 34, "Sc": 0, "Ta": 0, "Ti": 0, "nitrogen": 27}, "nominal_atomic_percent": {"Si": 21.1, "Y": 13.28, "Al": 4.69, "O": 44.48, "N": 16.45}, "method": "One small cell of this glass, which a learned potential quenched from the melt. r²SCAN in the DFT code relaxed the atoms without spin, in a cell whose volume the potential had set, and HSE06 was run on the result. A gap lies between a cell's highest filled and lowest empty levels at Γ, so tail and defect states count. The formation energy is from the elements' crystals and O₂ and N₂ molecules, with no correction. The quench is many orders of magnitude faster than any real melt's, and the glass has no hydrogen or pores, so a deposited film may be denser or lighter. This composition may crystallise, unmix or lose nitrogen when it is really melted.", "check_against_measurements": "None of these values has been checked against measurements.", "atoms_in_the_cell": {"Al": 3, "N": 13, "O": 34, "Si": 17, "Y": 10}, "shows_crystalline_order": false, "formation_energy_ev_per_atom": -2.679, "r2scan_gap_ev": 3.569, "hse06_gap_ev": 4.452, "relaxation": {"converged": true, "steps": 6, "energy_change_ev": -0.12, "largest_force_left_ev_per_angstrom": 0.044}, "structure_from_the_learned_potential": {"cubic_cell_side_angstrom": 9.994, "positions_angstrom": {"Al": [[7.639, 0.097, 8.172], [7.234, 6.323, 7.418], [6.197, 3.92, 6.008]], "N": [[2.675, 4.845, 5.406], [1.115, 7.623, 9.907], [9.091, 8.92, 8.534], [5.266, 4.805, 4.532], [8.443, 0.949, 3.406], [5.945, 9.738, 9.038], [3.853, 2.38, 4.123], [5.83, 5.598, 1.725], [4.86, 9.91, 1.858], [6.761, 2.253, 5.43], [2.906, 9.672, 4.083], [8.696, 6.263, 1.193], [6.501, 5.912, 9.098]], "O": [[6.005, 7.091, 6.384], [3.667, 1.213, 9.16], [9.056, 3.283, 4.507], [9.963, 9.418, 5.824], [1.555, 2.823, 9.091], [8.672, 7.196, 6.508], [5.677, 9.968, 4.432], [7.62, 4.818, 6.553], [8.658, 1.526, 7.898], [2.212, 1.622, 6.229], [1.157, 1.623, 3.972], [1.241, 7.603, 7.187], [2.416, 1.937, 1.38], [7.159, 9.755, 6.443], [9.438, 2.349, 1.199], [3.199, 4.364, 2.645], [9.577, 5.514, 8.775], [7.308, 0.679, 0.935], [4.848, 7.753, 3.836], [4.751, 0.681, 6.837], [0.183, 5.468, 3.456], [7.037, 3.267, 9.366], [7.593, 5.865, 3.732], [4.508, 3.868, 9.962], [1.315, 0.242, 9.484], [5.169, 4.027, 7.471], [3.399, 8.707, 8.255], [1.214, 5.103, 0.896], [9.062, 7.847, 3.555], [6.854, 3.333, 2.936], [3.001, 6.104, 8.596], [6.736, 8.04, 0.999], [9.673, 9.654, 1.334], [0.414, 3.612, 6.954]], "Si": [[6.024, 0.789, 5.811], [0.207, 9.112, 9.822], [6.93, 6.428, 0.708], [4.454, 9.315, 3.426], [8.964, 6.365, 2.877], [6.313, 4.929, 3.163], [3.663, 4.073, 4.244], [2.188, 1.55, 9.819], [6.108, 9.526, 0.753], [2.236, 7.526, 8.517], [2.678, 1.304, 4.666], [0.148, 6.119, 0.163], [8.673, 1.001, 1.733], [4.444, 0.018, 8.325], [7.761, 2.396, 4.015], [9.748, 8.347, 7.047], [5.836, 4.253, 9.019]], "Y": [[3.532, 5.578, 0.814], [7.119, 8.135, 4.789], [4.549, 2.262, 1.818], [2.674, 3.558, 7.307], [9.879, 1.718, 6.052], [9.722, 5.137, 5.694], [9.2, 3.313, 9.007], [0.958, 3.463, 2.53], [0.56, 9.477, 3.601], [4.047, 6.677, 5.595]]}}, "structure_relaxed_by_dft": {"cubic_cell_side_angstrom": 9.994, "positions_angstrom": {"Al": [[7.638, 0.116, 8.215], [7.266, 6.312, 7.454], [6.206, 3.923, 6.02]], "N": [[2.707, 4.835, 5.404], [1.12, 7.617, 9.928], [9.083, 8.914, 8.57], [5.278, 4.794, 4.544], [8.407, 0.942, 3.399], [5.93, 9.722, 9.047], [3.84, 2.393, 4.023], [5.825, 5.597, 1.74], [4.909, 9.912, 1.887], [6.737, 2.249, 5.431], [2.909, 9.691, 4.062], [8.688, 6.251, 1.195], [6.477, 5.902, 9.108]], "O": [[6.04, 7.06, 6.391], [3.656, 1.233, 9.145], [9.043, 3.284, 4.528], [9.95, 9.417, 5.843], [1.511, 2.786, 9.051], [8.67, 7.203, 6.519], [5.681, 9.925, 4.477], [7.631, 4.799, 6.586], [8.667, 1.525, 7.899], [2.246, 1.666, 6.185], [1.138, 1.628, 3.957], [1.23, 7.621, 7.21], [2.434, 1.969, 1.353], [7.174, 9.757, 6.475], [9.429, 2.337, 1.195], [3.205, 4.443, 2.642], [9.508, 5.569, 8.744], [7.345, 0.658, 0.866], [4.841, 7.737, 3.828], [4.761, 0.684, 6.848], [0.2, 5.457, 3.431], [6.999, 3.237, 9.348], [7.618, 5.851, 3.747], [4.485, 3.891, 9.928], [1.314, 0.231, 9.511], [5.146, 4.038, 7.452], [3.383, 8.723, 8.28], [1.177, 5.065, 0.829], [9.073, 7.832, 3.56], [6.865, 3.332, 2.934], [2.997, 6.129, 8.576], [6.742, 8.025, 0.995], [9.671, 9.64, 1.362], [0.409, 3.641, 6.955]], "Si": [[6.038, 0.773, 5.832], [0.208, 9.104, 9.855], [6.928, 6.41, 0.706], [4.464, 9.307, 3.447], [8.974, 6.355, 2.88], [6.326, 4.93, 3.178], [3.676, 4.086, 4.224], [2.18, 1.555, 9.804], [6.125, 9.509, 0.752], [2.23, 7.543, 8.532], [2.674, 1.329, 4.614], [0.118, 6.111, 0.137], [8.666, 0.992, 1.732], [4.437, 0.028, 8.33], [7.749, 2.391, 4.029], [9.736, 8.354, 7.072], [5.831, 4.246, 8.996]], "Y": [[3.573, 5.592, 0.813], [7.124, 8.125, 4.809], [4.573, 2.256, 1.787], [2.673, 3.581, 7.323], [9.92, 1.733, 6.081], [9.691, 5.131, 5.685], [9.177, 3.314, 9.009], [0.976, 3.475, 2.487], [0.548, 9.492, 3.63], [4.087, 6.647, 5.613]]}}, "run_times": ["a learned potential's quench at 7 K/ps in LAMMPS, 4 melts to a run, 4 runs (399 to 402 atoms): 4,253 to 4,578 s each on 4 vCPUs (AMD EPYC).", "a learned potential's quench of 6 small cells in LAMMPS (82 atoms): 251 s on 4 vCPUs (AMD EPYC).", "r²SCAN relaxation, 6 runs (77 to 82 atoms): 25 to 93 s each on 16 vCPUs (Intel Xeon).", "r²SCAN single point, 6 runs (77 to 82 atoms): 4 to 17 s each on 16 vCPUs (AMD EPYC, Intel Xeon).", "HSE06 single point, 6 runs (77 to 82 atoms): 14 to 51 s each on 16 vCPUs (AMD EPYC, Intel Xeon)."]}